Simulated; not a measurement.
{"film": "amorphous Ga–Zn oxide (Ga:Zn = 1:1)", "defect": "two H in an oxygen vacancy", "series": "Pairs of H in oxygen vacancies in amorphous Ga–Zn oxide (Ga:Zn = 1:1), from site to site", "method": "Plane-wave PAW DFT in our DFT code, at the one k-point (¼, ¼, ¼) and at the film's own fixed lattice. r²SCAN found the structures, with the middle of a smooth cutoff at 330 eV in the searches and then at 540 eV. HSE06, DD-PBE0 and HISS are single points at those structures, at 510 eV. DD-PBE0 has 1/ε∞ = 0.306 of exact exchange, by the film's calculated ε∞, and HISS is a double range-separated hybrid. An even number of electrons was relaxed without spin, and then tested for a lower magnetic state in r²SCAN, but in the hybrids only at saddles with a narrow gap. \"HSE06, relaxed\" is no single point, but has each structure converged again in HSE06. At each charge DFT relaxed starting structures about the site, and for a full shell that stayed there a learned potential proposed more. The lowest form at the site was taken, which needn't be the lowest in the cell. Where hops were searched, it then settled, step by step, into any lower minimum that it reaches with its electrons kept, either over less than 0.2 eV or, if that minimum is no hop away, by a way no higher than its lowest hop. Values are for the settled form unless they say otherwise. At charge 0 only forms with both H on metals were searched, and others may lie lower. At +2, which was searched less widely, the pair is H₂, or one H on metal with a hydroxyl near it. A hop moves an O or H by over 1.5 Å to another site, or changes what an H is bonded to. It keeps any trapped electrons at every minimum and saddle on its way, and in r²SCAN has a barrier back of at least 0.15 eV. Its barrier is r²SCAN's highest saddle over the start, with no zero-point energy or correction for images. Where it has several, those within 0.1 eV of that one were tested too, and some lower ones, as where its prefactor is large. Its rate adds the waiting time over any of them that lengthens the wait by a quarter or more in some method. An untested one may still be the slowest. A rate is along that one way, and counts no time in any minimum but the start. A hop's end may fall further. A single hop may be undone, so these aren't the activation energies of diffusion. Climbing-image nudged elastic bands (NEBs) ran towards the likeliest neighbouring minima. A saddle was sought at each hump, and any that converged was relaxed down both sides, until saddles, or NEBs with no hump, joined the two ends, or a few rounds had run. The lowest hops found are given, with each sort of end in turn. Rates are from harmonic transition-state theory with quantum modes and no thermal expansion, times Skodje and Truhlar's tunnelling factor for a parabolic barrier. A prefactor is one saddle's rate divided by exp(−barrier/kT), so it includes the zero-point energy, which the barrier leaves out. Every method's rate has r²SCAN's prefactor, in which any other mode within 15 cm⁻¹ of zero counts as 15. The modes are the whole cell's, at the lower cutoff. Structures and charges are r²SCAN's. In, Ga and Zn count as bonded to O within 2.65, 2.35 and 2.5 Å, and to H within 2.45, 2.2 and 2.25. A bond to O is broken or made if it passes that by 0.15 Å on both sides. Coordinates are in Å from the O, the vacant site, the H or the middle of two H.", "film's_making": "The film is modelled by 8 cubic, periodic and stoichiometric cells of 162 atoms, with no surface and no hydrogen of their own. A learned potential cooled each from a melt, at 10 K/ps from 1,900 to 700 K, at no pressure. r²SCAN relaxed the cells to zero pressure, though a cube keeps a shear stress of about 1 GPa, and aged them: it put a vacancy (neutral, and +2) or a proton at each O, or a hydride beside each metal atom, relaxed, undid that and relaxed again, and kept any form that was over 0.04 eV lower with no O–O or metal–metal bond. A wider search can still find lower ones. A sputtered or ALD film isn't made so, and its structure may differ.", "known_errors": "At 34 sites r²SCAN's search was repeated with twice the effort and another seed. Of their 50 lowest barriers, 37 stayed within 0.05 eV. The rest moved by a median of 24%, and three several-fold, mostly as the defect began in another form. At the full cutoff and with opposite finite differences, 12 hops' r²SCAN prefactors moved by 0.08 of a decade (root mean square; 20%), but the harmonic approximation itself wasn't tested. Converged again in cells eight times as large, in r²SCAN at the lower cutoff, 61 barriers moved by 0.10 eV (root mean square; 12% of their mean), and most where the defect rearranges the film widely. Nine more had saddles whose filled level lay over r²SCAN's conduction edge or within 0.3 eV of it, and at least four of those ionised. Even with their electrons kept at the defect, the nine fell by 25% on average (17% in HSE06 at those structures), and two by over 75%. At the same structures, 31 r²SCAN barriers differed in VASP by 0.05 eV (root mean square; 6%). Against the RPA at the same structures, 36 barriers of defects with H were on average 12% lower in r²SCAN, and 7 to 8% in HSE06 and DD-PBE0, while HISS's scattered by 12%. For 24 of bare vacancies, the root mean square difference was 5% in HSE06 and DD-PBE0, 10% in r²SCAN and 14% in HISS.", "lab_check": "We found no measured barrier or rate that is known to be this defect's, so these values are unchecked. Models of films' anneals and transistors' drift that were built on like calculations have missed their tests against measurements.", "cell": {"atoms": "Ga36 Zn36 O90", "side_Å": 12.53, "film's_density_g/cm³": 5.17}, "site": "cell 2, site 115 (Ga2Zn), an O that was chosen at random, apart from its cell's others", "charges": [{"charge": "0", "start": {"vacant_O_site_in_the_perfect_film": {"its_metals_(and_how_many_O_each_has)": "Ga at 1.86 Å (4 O), Ga at 1.87 Å (4 O), Zn at 1.93 Å (4 O)", "Bader_charge_e": -1.33, "electron's_potential_energy_over_the_mean_at_O_eV": -0.34}, "hydrogen_is": "two H on metals", "hydrogen": [{"nearest_O_Å": 2.436, "its_metals": "Zn at 1.70 Å (3 O), Ga at 1.82 Å (4 O), Zn at 2.09 Å (3 O)", "other_H_Å": 2.353, "Bader_charge_e": -0.48}, {"nearest_O_Å": 2.514, "its_metals": "Zn at 1.69 Å (3 O), Ga at 1.73 Å (4 O)", "other_H_Å": 2.353, "Bader_charge_e": -0.46}]}, "search": "31 relaxations at neighbouring places, 19 NEBs and 24 saddles", "ionising": "It can give electrons to the conduction band, as it becomes one H on metal and a hydroxyl. In r²SCAN the lowest such way found has its top 2.05 eV over the start. That is only an upper bound, and has no rate, since the band lies well over its true edge at this k-point.", "hops": [{"hop": "H moves among the metals", "saddles_on_the_way": 1, "H_moves_Å": [2.36, 1.78], "film's_change": {"furthest_move": "O by 0.74 Å", "move_over_0.5_Å": "1 O and 1 Zn", "bonds_broken": "1 Zn–O", "bonds_made": "1 Zn–O"}, "saddle": {"its_unstable_mode_moves_most": "H", "hydrogen": [{"nearest_O_Å": 2.321, "its_metals": "Ga at 1.67 Å (4 O), Zn at 2.13 Å (4 O)", "other_H_Å": 2.664, "Bader_charge_e": -0.47}, {"nearest_O_Å": 2.453, "its_metals": "Zn at 1.60 Å (3 O), Ga at 2.11 Å (4 O)", "other_H_Å": 2.664, "Bader_charge_e": -0.47}], "atoms_within_3.5_Å_of_the_moving_H_xyz": "H 0.00 0.00 0.00; Ga 0.28 0.12 -1.64; Zn -1.98 0.79 -0.09; O 1.11 -1.67 -1.17; Ga 2.01 -1.09 0.42; O -0.72 1.89 -1.16; O -1.46 1.14 1.76; O 1.22 -1.05 2.11; Zn -0.65 -0.52 2.52; H -1.69 -0.55 -1.99; Ga 0.92 2.57 -0.47; O 1.82 1.42 -1.68; O -1.47 -2.14 1.68; O 3.09 0.41 0.41; O 1.47 2.69 1.30; O 0.18 0.06 -3.46", "imaginary_wavenumber_cm⁻¹": 213}, "end": {"hydrogen_is": "two H on metals", "hydrogen": [{"nearest_O_Å": 2.309, "its_metals": "Ga at 1.76 Å (4 O), Ga at 1.81 Å (4 O)", "other_H_Å": 2.958, "Bader_charge_e": -0.5}, {"nearest_O_Å": 2.539, "its_metals": "Zn at 1.65 Å (3 O), Zn at 1.86 Å (3 O)", "other_H_Å": 2.958, "Bader_charge_e": -0.46}]}, "end_over_the_start_eV": {"r²SCAN": 0.38, "HSE06": 0.31, "DD-PBE0": 0.28, "HISS": 0.27, "HSE06, relaxed": 0.31}, "barrier_eV": {"r²SCAN": 0.53, "HSE06": 0.49, "DD-PBE0": 0.48, "HISS": 0.49, "HSE06, relaxed": 0.49}, "barrier's_range_across_methods": {"eV": 0.06, "percent_of_their_mean": 11}, "zero-point_change_eV": -0.04, "rates": {"100 °C": {"prefactor_THz": 38.0, "log10_of_the_rate_per_second": {"r²SCAN": 6.4, "HSE06": 7.0, "DD-PBE0": 7.1, "HISS": 7.0, "HSE06, relaxed": 7.0}, "range_in_decades": 0.8, "H's_rate_over_D's": 1.4}, "250 °C": {"prefactor_THz": 35.0, "log10_of_the_rate_per_second": {"r²SCAN": 8.4, "HSE06": 8.9, "DD-PBE0": 8.9, "HISS": 8.8, "HSE06, relaxed": 8.8}, "range_in_decades": 0.5, "H's_rate_over_D's": 1.3}, "400 °C": {"prefactor_THz": 34.0, "log10_of_the_rate_per_second": {"r²SCAN": 9.5, "HSE06": 9.9, "DD-PBE0": 10.0, "HISS": 9.9, "HSE06, relaxed": 9.9}, "range_in_decades": 0.4, "H's_rate_over_D's": 1.3}}}, {"hop": "from two H on metals to H₂", "saddles_on_the_way": 2, "H_moves_Å": [2.62, 2.27], "film's_change": {"furthest_move": "Ga by 0.98 Å", "move_over_0.5_Å": "1 Ga, 2 O and 1 Zn", "bonds_broken": "1 Ga–O and 1 Zn–O", "bonds_made": "2 Zn–O"}, "saddle": {"its_unstable_mode_moves_most": "H", "hydrogen": [{"nearest_O_Å": 2.454, "its_metals": "Zn at 1.75 Å (3 O), Ga at 1.88 Å (3 O)", "other_H_Å": 1.133, "Bader_charge_e": -0.17}, {"nearest_O_Å": 2.425, "its_metals": "Ga at 1.72 Å (4 O)", "other_H_Å": 1.133, "Bader_charge_e": -0.35}], "atoms_within_3.5_Å_of_the_moving_H_xyz": "H 0.00 0.00 0.00; H -0.33 0.37 -1.02; Zn -0.53 -1.33 1.00; Ga 1.70 0.12 0.80; Ga 0.83 -0.01 -2.23; O 2.26 0.35 -0.89; O -1.89 -1.98 -0.34; O 1.61 1.74 1.75; Zn -0.06 1.30 2.70; O -1.48 -0.59 2.56; O -0.78 -0.64 -3.17; Zn -1.91 0.89 -2.61; O 0.19 -3.14 1.28; O 2.77 -1.17 1.69", "imaginary_wavenumber_cm⁻¹": 826}, "end": {"hydrogen_is": "H₂", "hydrogen": [{"nearest_O_Å": 2.74, "other_H_Å": 0.747, "Bader_charge_e": -0.07}, {"nearest_O_Å": 2.111, "other_H_Å": 0.747, "Bader_charge_e": 0.03}], "trapped_electrons": {"of_the_highest_filled_level": "Ga with 3 O has 20% (and gains 0.71 e), Zn with 3 O has 20% (and gains 0.45 e)", "closest_of_those_metals": "Ga–Zn at 2.43 Å, against 3.29 in the perfect film"}}, "end_over_the_start_eV": {"r²SCAN": -0.3, "HSE06": -0.31, "DD-PBE0": -0.27, "HISS": -0.22, "HSE06, relaxed": -0.31}, "barrier_eV": {"r²SCAN": 1.13, "HSE06": 1.22, "DD-PBE0": 1.33, "HISS": 1.51, "HSE06, relaxed": 1.22}, "barrier's_range_across_methods": {"eV": 0.38, "percent_of_their_mean": 29}, "zero-point_change_eV": -0.12, "rates": {"100 °C": {"prefactor_THz": 2000.0, "log10_of_the_rate_per_second": {"r²SCAN": 0.0, "HSE06": -1.2, "DD-PBE0": -2.7, "HISS": -5.1, "HSE06, relaxed": -1.2}, "range_in_decades": 5.1, "H's_rate_over_D's": 2.3}, "250 °C": {"prefactor_THz": 870.0, "log10_of_the_rate_per_second": {"r²SCAN": 4.0, "HSE06": 3.1, "DD-PBE0": 2.1, "HISS": 0.4, "HSE06, relaxed": 3.2}, "range_in_decades": 3.6, "H's_rate_over_D's": 1.8}, "400 °C": {"prefactor_THz": 600.0, "log10_of_the_rate_per_second": {"r²SCAN": 6.3, "HSE06": 5.6, "DD-PBE0": 4.8, "HISS": 3.5, "HSE06, relaxed": 5.6}, "range_in_decades": 2.8, "H's_rate_over_D's": 1.6}}}, {"hop": "from two H on metals to one H on metal and a hydroxyl", "saddles_on_the_way": 2, "H_moves_Å": [1.8, 1.22], "film's_change": {"furthest_move": "Ga by 0.95 Å", "move_over_0.5_Å": "1 Ga and 2 O", "bonds_broken": "1 Ga–O and 2 Zn–O", "bonds_made": "2 Zn–O"}, "saddle": {"its_unstable_mode_moves_most": "H", "hydrogen": [{"nearest_O_Å": 1.248, "next_O_Å": 2.63, "between_those_O_Å": 2.77, "nearest_O's_metals": "Ga at 1.91 Å (4 O), Ga at 1.95 Å (4 O), Zn at 2.14 Å (3 O)", "other_H_Å": 2.808, "Bader_charge_e": 0.17}, {"nearest_O_Å": 2.347, "its_metals": "Zn at 1.59 Å (3 O), Ga at 1.83 Å (4 O)", "other_H_Å": 2.808, "Bader_charge_e": -0.46}], "atoms_within_3.5_Å_of_the_moving_H_xyz": "H 0.00 0.00 0.00; O -1.08 -0.56 0.26; Zn 0.49 1.72 0.66; Zn -0.25 -1.48 -1.48; Ga 1.85 0.51 -0.98; Ga -2.45 0.76 0.05; Ga -0.82 -1.48 1.96; O -1.40 2.19 0.39; H 0.61 -0.79 -2.63; O 0.96 -1.43 2.23; O 0.67 -2.88 -0.58; O 2.07 2.37 -0.35; O 3.13 -0.85 -0.35; O 1.02 1.88 2.47", "imaginary_wavenumber_cm⁻¹": 1198}, "end": {"hydrogen_is": "one H on metal and a hydroxyl", "hydrogen": [{"nearest_O_Å": 0.99, "next_O_Å": 2.63, "between_those_O_Å": 2.89, "nearest_O's_metals": "Ga at 1.90 Å (4 O), Ga at 1.95 Å (4 O)", "other_H_Å": 3.661, "Bader_charge_e": 0.51}, {"nearest_O_Å": 2.447, "its_metals": "Zn at 1.66 Å (2 O), Ga at 1.72 Å (4 O)", "other_H_Å": 3.661, "Bader_charge_e": -0.46}], "trapped_electrons": {"of_the_highest_filled_level": "Ga with 3 O has 17% (and gains 0.74 e), Zn with 2 O has 12% (and gains 0.50 e)", "closest_of_those_metals": "Ga–Zn at 2.46 Å, against 3.29 in the perfect film"}}, "end_over_the_start_eV": {"r²SCAN": 1.18, "HSE06": 1.19, "DD-PBE0": 1.25, "HISS": 1.37, "HSE06, relaxed": 1.19}, "barrier_eV": {"r²SCAN": 1.43, "HSE06": 1.5, "DD-PBE0": 1.56, "HISS": 1.67, "HSE06, relaxed": 1.49}, "barrier's_range_across_methods": {"eV": 0.24, "percent_of_their_mean": 16}, "zero-point_change_eV": -0.08, "rates": {"100 °C": {"prefactor_THz": 790.0, "log10_of_the_rate_per_second": {"r²SCAN": -4.5, "HSE06": -5.3, "DD-PBE0": -6.2, "HISS": -7.7, "HSE06, relaxed": -5.2}, "range_in_decades": 3.2, "H's_rate_over_D's": 2.9}, "250 °C": {"prefactor_THz": 350.0, "log10_of_the_rate_per_second": {"r²SCAN": 0.7, "HSE06": 0.1, "DD-PBE0": -0.5, "HISS": -1.6, "HSE06, relaxed": 0.2}, "range_in_decades": 2.3, "H's_rate_over_D's": 2.0}, "400 °C": {"prefactor_THz": 260.0, "log10_of_the_rate_per_second": {"r²SCAN": 3.7, "HSE06": 3.2, "DD-PBE0": 2.7, "HISS": 1.9, "HSE06, relaxed": 3.3}, "range_in_decades": 1.8, "H's_rate_over_D's": 1.7}}}]}], "note_on_the_runs": "A run of rough relaxations has up to four, with the time of all and the steps of the longest.", "run_times": ["rough r²SCAN relaxations of a search, in our DFT code, 8 runs (163 atoms): 494 to 1,286 s each on 4 vCPUs (AMD EPYC, Intel Xeon).", "rough r²SCAN bands, with their saddles and descents, in our DFT code, 19 runs (163 atoms): 423 to 5,961 s each on 4 vCPUs (AMD EPYC, Intel Xeon).", "r²SCAN saddle search and single point, in our DFT code, 4 runs (163 atoms): 485 to 901 s each on 8 vCPUs (Intel Xeon).", "single points in HSE06, DD-PBE0, HISS, with the search for lower states, in our DFT code, 6 runs (163 atoms): 37 to 47 s each on one H100.", "HSE06 saddle search and single point, in our DFT code, 3 runs (163 atoms): 24 to 31 s each on one H100.", "r²SCAN relaxation and single point, in our DFT code, 3 runs (163 atoms): 356 to 609 s each on 8 vCPUs (Intel Xeon).", "HSE06 relaxation and single point, in our DFT code, 3 runs (163 atoms): 29 to 38 s each on one H100.", "the whole cell's rough r²SCAN force constants, by finite differences, in our DFT code, 4 runs (163 atoms): 164 to 220 s each on one H100."]}